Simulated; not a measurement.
{"formula": "ZrGeF6", "space_group": "Cmme", "property": "effective masses", "method": {"name": "r²SCAN+rVV10 without spin–orbit coupling or phonons, as the bare bands' conductivity masses, averaged over each edge's carriers at 300 K", "program": "The DFT code and BoltzTraP2 26.3.1"}, "notes": ["The layers lie in the ab plane.", "A carrier's mass is the harmonic mean over directions.", "The distance to the next band is the least at one k-point, among the states within 0.1 eV of the edge.", "Coordinates of k are in the reciprocal axes of the conventional cell.", "The remaining notes are on the crystal's structure and ground state.", "The gap of a halide in r²SCAN+rVV10 is typically 25 to 35% too narrow, by our tests."], "caution": "Some of these results are doubtful; see the notes after them.", "values": {"electron_mass_mₑ": 6.8, "electron_masses_by_direction_mₑ": {"along b": 4.4, "along a": 7.0, "along c": 14}, "electron_mass_within_layers_mₑ": 5.4, "electron_density_of_states_mass_mₑ": 6.9, "effective_density_of_conduction_states_at_300_K_per_cm3": 4.5e+20, "conduction_bottom_at": "zone-boundary point k = (0, 1, 0)", "distance_to_the_next_conduction_band_eV": 0.15, "hole_mass_mₑ": 1.8, "hole_masses_by_direction_mₑ": {"along b": 1.0, "along c": 1.5, "along a": 22}, "hole_mass_within_layers_mₑ": 2.0, "hole_density_of_states_mass_mₑ": 3.3, "effective_density_of_valence_states_at_300_K_per_cm3": 1.5e+20, "valence_top_at": "zone-boundary point k = (0, 1, 0)", "distance_to_the_next_valence_band_eV": 0.28}, "structure": {"cell": {"a": 7.236, "b": 11.092, "c": 5.272}, "sites": [["Zr", "4a", 0.25, 0, 0], ["Ge", "4g", 0, 0.25, 0.4365], ["F", "8m", 0, 0.0664, 0.8252], ["F", "16o", 0.1766, 0.1358, 0.2495]], "relaxed_in": "r²SCAN+rVV10", "starting_structure": "a guess, made by putting other elements into another crystal's structure, and relaxing or resizing it with learned potentials"}, "ground_state": {"method": "r²SCAN+rVV10", "program": "dft", "energy_above_hull_meV_per_atom": 43, "magnetic_order": "none"}, "notes_on_the_results": {"notes": ["The remaining notes are on the crystal's structure and ground state.", "Another structure of this formula, one built by analogy with a form of ZrSnF₆, in space group P2/c, lies 25 meV per atom below the crystal."], "on_the_method": {"known_error": "We have no test on bands as narrow as its electrons', whose masses depend strongly on the functional, and whose real carriers often hop as small polarons, while in our tests the holes' masses of nine semiconductors were 13% off HSE06's."}}, "run_times": {"this_property": ["r²SCAN+rVV10 single point with band energies, 5 runs (16 atoms, 48 k-points): from 9 s (bands at 54 k-points) to 14 s (bands at 320 k-points) on 16 vCPUs (AMD EPYC), summing to 55 s.", "BoltzTraP2, band interpolation and Boltzmann transport (16 atoms, 5 bands, 552 irreducible k-points): 4 s on 4 vCPUs (Intel Xeon).", "Together these used 15 vCPU-minutes."]}}